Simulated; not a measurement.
{"series": "Core-level shifts of the host's atoms around a guest on a site of O next to a vacancy of O in rhombohedral LaAlO₃", "what_changes": "the guest and the charge, and with them at times the shape or the kind of site", "about": "These values are gathered from the members' own records, and the series may have further members that aren't given here. A pair of members is compared in the methods that have both. The methods disagree on it if two put it in opposite orders, each by more than any stated margin, and it's otherwise too close to tell if one is within that margin. Signs are counted likewise. A percentage is null where the mean size is within the margin. Agreement between methods doesn't show that they're right.", "quantities": [{"quantity": "the Al 2p shift of the defect's own Al, or else of the one whose bonds it changes most, or if our count of bonds finds none, of the one within 5.5 Å that has the largest initial-state shift, against its own site in the perfect crystal (or, if it's on none, the mean of the sites), in eV", "methods_and_checks": ["Each is a ΔSCF shift in VASP, with a whole core hole, on r²SCAN's structure in a cell of 160 sites, and is positive for a higher binding energy. A small v is a vacancy. This method missed its lab check: r²SCAN's shifts of hosts' atoms were a mean 56% off those measured for the same bonds at surfaces, at interfaces and in films, mostly too large at charged defects and too small at neutral ones, and its shifts of guests were 89% off. That of Si–H in silicon had the wrong sign, and no metal's line was checked. In our tests on a few gas molecules, the frozen core of this PAW file for Al put two Al 2p shifts a mean 0.15 eV (12%) off all-electron ΔSCF's in PySCF."], "members": [{"member": "N_O–v_O(+1)", "note": "The Al is on or near a site of its own, 1.9 Å from the nearest part of the defect, and has 4 O at 1.79 to 1.91 Å and 1 N at 1.86 Å. Another Al's initial-state shift in r²SCAN is the other way, +0.22 eV against this one's -0.26.", "r²SCAN": -0.41, "HSE06": -0.38, "PBEsol": -0.35}, {"member": "N_O–v_O(+3)", "note": "The Al is on or near a site of its own, 1.9 Å from the nearest part of the defect, and has 4 O at 1.75 to 1.84 Å and 1 N at 1.87 Å.", "r²SCAN": -0.03, "HSE06": 0.02, "PBEsol": -0.01}, {"member": "N_O–v_O(-1)", "note": "The Al is on or near a site of its own, 1.9 Å from the nearest part of the defect, and has 1 N at 1.89 Å and 4 O at 1.89 to 1.92 Å.", "r²SCAN": -0.96, "HSE06": -0.95, "PBEsol": -0.85}], "agreement": {"margin": 0.1, "all methods": {"on_each_member's_sign": {"agree": 2, "disagree": 0, "too_close_to_tell": 1}, "on_each_pair's_order": {"agree": 3, "disagree": 0}}, "HSE06 against r²SCAN": {"on_each_member's_sign": {"agree": 2, "disagree": 0, "too_close_to_tell": 1}, "on_each_pair's_order": {"agree": 3, "disagree": 0}, "mean_difference": 0.03, "mean_absolute_difference_as_percent_of_the_mean_size": 6.4, "mean_absolute_difference_in_changes_between_members_as_percent_of_their_mean_size": 4.3}, "PBEsol against r²SCAN": {"on_each_member's_sign": {"agree": 2, "disagree": 0, "too_close_to_tell": 1}, "on_each_pair's_order": {"agree": 3, "disagree": 0}, "mean_difference": 0.0633, "mean_absolute_difference_as_percent_of_the_mean_size": 13.6, "mean_absolute_difference_in_changes_between_members_as_percent_of_their_mean_size": 9.7}}}, {"quantity": "the O 1s shift of any O that is bonded to H, or else of the defect's own O, or else of the one whose bonds it changes most, or if our count of bonds finds none, of the one within 5.5 Å that has the largest initial-state shift, against its own site in the perfect crystal (or, if it's on none, the mean of the sites), in eV", "methods_and_checks": ["Each is a ΔSCF shift in VASP, with a whole core hole, on r²SCAN's structure in a cell of 160 sites, and is positive for a higher binding energy. A small v is a vacancy. This method missed its lab check: r²SCAN's shifts of hosts' atoms were a mean 56% off those measured for the same bonds at surfaces, at interfaces and in films, mostly too large at charged defects and too small at neutral ones, and its shifts of guests were 89% off. That of Si–H in silicon had the wrong sign, and no metal's line was checked."], "members": [{"member": "N_O–v_O(+1)", "note": "The O is on or near a site of its own, 3.8 Å from the nearest part of the defect, and has 2 Al at 1.77 to 1.89 Å and 4 La at 2.55 to 2.90 Å. It was chosen for its initial-state shift.", "r²SCAN": 0.58, "HSE06": 0.59, "PBEsol": 0.54}, {"member": "N_O–v_O(+3)", "note": "The O is on or near a site of its own, 1.6 Å from the nearest part of the defect, and has 1 N at 1.64 Å, 1 Al at 1.84 Å and 3 La at 2.43 to 3.23 Å.", "r²SCAN": 2.25, "HSE06": 2.31, "PBEsol": 2.16}, {"member": "N_O–v_O(-1)", "note": "The O is on or near a site of its own, 2.7 Å from the nearest part of the defect, and has 2 Al at 1.88 to 1.92 Å and 4 La at 2.52 to 2.81 Å. It was chosen for its initial-state shift.", "r²SCAN": -0.23, "HSE06": -0.24, "PBEsol": -0.21}], "agreement": {"margin": 0.1, "all methods": {"on_each_member's_sign": {"agree": 3, "disagree": 0}, "on_each_pair's_order": {"agree": 3, "disagree": 0}}, "HSE06 against r²SCAN": {"on_each_member's_sign": {"agree": 3, "disagree": 0}, "on_each_pair's_order": {"agree": 3, "disagree": 0}, "mean_difference": 0.02, "mean_absolute_difference_as_percent_of_the_mean_size": 2.6, "mean_absolute_difference_in_changes_between_members_as_percent_of_their_mean_size": 2.8}, "PBEsol against r²SCAN": {"on_each_member's_sign": {"agree": 3, "disagree": 0}, "on_each_pair's_order": {"agree": 3, "disagree": 0}, "mean_difference": -0.0367, "mean_absolute_difference_as_percent_of_the_mean_size": 4.9, "mean_absolute_difference_in_changes_between_members_as_percent_of_their_mean_size": 4.4}}}]}